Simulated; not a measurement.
{"series": "The size of Y on a site of Ge in crystals with a gap, at the charge +1", "what_changes": "the host", "about": "These values are gathered from the members' own records, and the series may have further members that aren't given here. A pair of members is compared in the methods that have both. The methods disagree on it if two put it in opposite orders, each by more than any stated margin, and it's otherwise too close to tell if one is within that margin. Signs are counted likewise. A percentage is null where the mean size is within the margin. Agreement between methods doesn't show that they're right.", "quantities": [{"quantity": "the relaxation volume with the Fermi level tied to the conduction band's edge, in Å³", "methods_and_checks": ["Plane-wave PAW DFT, from supercells' stresses, with each method on its own lattice. Against measurements, and as a share of their mean size, HSE06 missed the volumes of 12 dopants in Si, Ge, GaAs and diamond by 20% on average, the pressure shifts of 16 levels in Si, Ge, GaAs and InP by 19%, and the traceless dipoles of 6 defects in Si and diamond by 26%, with every clear sign right. Most of those levels' shifts are largely the band's own. No other host was checked, and so no oxide or nitride."], "members": [{"member": "germanium", "note": "This volume may depend on the supercell."}, {"member": "rutile GeO2", "HSE06": 26.0, "DD-r²SCAN": 25.6, "HSEsol": 24.9}]}]}